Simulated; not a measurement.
{"material": "P-4m2 AlInP₂(100) [zincblende (110)] on Cmc2₁ Sr₂Nb₂O₇(010)", "family": "junctions of semiconductors and insulators", "design": {"substrate": "Sr2Nb2O7", "film": "AlInP2", "fit": 1}, "method": "One abrupt interface between two stoichiometric slabs in vacuum, at 0 K, with the film strained to the substrate. Indices are on the axes of each space group's standard setting. Each crystal was relaxed beforehand in r²SCAN+rVV10 in VASP. The learned potential PET-MAD ranked its faces and endings, and with D3 chose the arrangement, and but for magnetic metals and some other magnets set the film's thinning and inner displacements and each slab's far face, which DFT holds as they are. r²SCAN+rVV10 in our DFT code (PAW, 480 eV, dipole correction) relaxed up to 6 Å on each side of the interface, and the same atoms of each slab alone, for up to three pairs of endings. The values are those of the pair with the highest work of separation less the cost of its two cuts, which is the potential's less what the bare slabs gain in DFT. Band edges are those of the unstrained bulk crystals in HSE06, plus any spin–orbit shift from r²SCAN in VASP, lined up by the atoms' potentials in each slab's middle, and followed to the interface along any field there.", "check_against_measurements": {"summary": "The valence offsets were compared with published measurements on 103 pairs, whatever face was measured, and the conduction offsets on 40, many of them derived from measured gaps. They were 0.91 and 0.93 eV off (root mean square). Half of the valence offsets were within 0.38 eV, but 19 missed by over 1 eV, and the worst by 3.9 eV. Sorted afterwards, those with a face that is said to be made neutral by a partly filled plane, or with a warning of a field, did no better than predicting no change, and those with a gap of over 6 eV were about 1.2 eV off. The work and the dipole are unchecked. About a fifth of the library was added after this comparison: most of its magnets, ordered alloys and semimetals, every crystal of over 24 atoms, and those with Pr, Nd or a noble gas.", "properties": {"valence offset": {"bar": "missed, with a mean error in a change of 0.92 eV, against a bar of 0.35 and 1.76 for predicting no change", "least_change_taken_as_resolved": "0.95 eV"}, "conduction offset": {"bar": "missed, with a mean error in a change of 0.70 eV, against a bar of 0.35 and 1.42 for predicting no change", "least_change_taken_as_resolved": "0.95 eV"}}}, "known_limit": "Our DFT code often warns that a k-mesh, which is shifted off Γ, lacks the crystal's symmetry. For 107 bulk crystals with that warning, the HSE06 gaps were within 0.1 eV of VASP's. Its effect on the slabs is untested.", "warnings": ["Under this face, AlInP₂'s ordered cell has planes with unlike shares of In and Al, where a random alloy's are alike. So its bare levels and the values belong to this ordering and ending, and needn't be the alloy's.", "AlInP₂ is a small ordered cell, which stands for a crystal whose mixed atoms are usually disordered. Its gap and band edges may differ from a random one's by a few tenths of an eV.", "Nothing tests how far the two crystals would react in time, or whether this interface could be grown. Other faces, endings or oxygen contents can give very different values."], "caution": "Some of these results are doubtful; see the notes after them.", "substrate": {"formula": "Sr2Nb2O7", "space_group": "Cmc2_1", "lattice_lengths_A": [3.961, 26.652, 5.713], "face": "(010)", "cells_in_the_ending": 1, "outer_planes_before_relaxing": "SrO, O at 0.4 Å, Nb at 1.4 Å, O at 1.7 Å", "on_the_relaxed_bare_face": "each element's outermost atom lies at a depth of 0.0 Å for O, 0.7 Å for Sr and 1.3 Å for Nb", "hse06_gap_eV": 4.05, "r2scan_rvv10_gap_without_spin_orbit_coupling_eV": 3.18, "spin_orbit_coupling_included": true, "bare_ionisation_energy_eV": 7.7, "bare_electron_affinity_eV": 3.65}, "film": {"formula": "AlInP2", "space_group": "P-4m2", "lattice_lengths_A": [4.0, 4.0, 5.688], "face": "(100)", "cells_in_the_ending": 1, "outer_planes_before_relaxing": "AlP, InP at 2.0 Å", "on_the_relaxed_bare_face": "each element's outermost atom lies at a depth of 0.0 Å for P, 0.7 Å for Al and 2.1 Å for In", "note": "The lattice lengths are the unstrained crystal's, and the bare levels the strained film's.", "hse06_gap_eV": 2.19, "r2scan_rvv10_gap_without_spin_orbit_coupling_eV": 1.84, "spin_orbit_coupling_included": true, "bare_ionisation_energy_eV": 5.94, "bare_electron_affinity_eV": 3.75}, "fit": "1 cell of AlInP₂(100) on 1 of Sr₂Nb₂O₇(010), with [010] along [100], in 22.6 Å² and 64 atoms; the film is strained by +0.4% and −1.0% in the plane and +0.1% along its normal", "values": {"valence_offset_eV": 3.73, "conduction_offset_eV": 1.86, "work_of_separation_J_per_m2": 1.23, "shortest_distance_across_A": 1.88, "interface_dipole_eV": 1.97, "alignment": "staggered (type II), with the lower conduction edge in Sr₂Nb₂O₇ and the higher valence edge in AlInP₂"}, "standard_errors": {"valence_offset_eV": 0.2, "conduction_offset_eV": 0.2, "interface_dipole_eV": 0.2}, "definitions": {"valence_offset_eV": "The film's valence edge less the substrate's.", "conduction_offset_eV": "The film's conduction edge less the substrate's.", "work_of_separation_J_per_m2": "The energy to part the interface into two relaxed slabs, with the film still strained.", "shortest_distance_across_A": "The shortest distance between an atom of the substrate and one of the film.", "interface_dipole_eV": "How far joining raises the film's levels against the substrate's, from where a common vacuum level puts them.", "standard_errors": "Rough allowances for tied endings, a field in a slab, charge in r²SCAN's bands or a semimetal's gap on the k-mesh. They aren't statistical, and leave out the method's own error."}, "search": ["the learned potential PET-MAD, with D3's dispersion, relaxed 32 placings of 2 pairs of endings, and has a work of separation of 1.30 J/m² for this one", "Sr₂Nb₂O₇ ends, before relaxing and in one cell of its face, in SrO, O at 0.4 Å, Nb at 1.4 Å, O at 1.7 Å", "AlInP₂ ends, before relaxing and in one cell of its face, in AlP, InP at 2.0 Å", "AlInP₂'s indices are on its ordered cell's axes, and its (100) is the (110) face of its parent zincblende"], "other_endings": ["in the same DFT with AlInP₂ ending in InP, AlP at 2.0 Å, which ranks 0.32 J/m² behind: valence offset +3.26 eV, conduction offset +1.39 eV, dipole +1.34 eV and work of separation 0.91 J/m², with a bare ionisation energy of 5.78 eV for AlInP₂ and In–O nearest across (its joined cell's furthest atom, of O, moved 0.33 Å)"], "bonding": "shortest distance across 1.88 Å (Al–O, the film's atom first); contacts within 1.17 times their covalent radii and 0.7 Å of both atoms' shortest: Al–O 4.4 per nm² at 1.88 Å, P–Sr 4.4 per nm² at 2.99 Å", "structure": {"cell_A": [[3.961, 0.0, 0.0], [0.0, 5.713, 0.0], [0.0, 0.0, 60.48]], "symbols": "O Sr O Nb O O O Nb Sr O O O O Sr Nb O O O Nb O Sr O O Sr O Nb O O O Nb Sr O O O O Sr Nb O O O Nb O Sr O In P Al P In P Al P In P Al P In P Al P In P Al P", "substrate_atoms": 44, "positions_from_the_learned_potential_A": [[0.0, 1.04, 7.91], [1.98, 2.41, 8.6], [0.0, 3.89, 8.29], [0.0, 5.46, 9.18], [1.98, 5.67, 9.56], [0.0, 1.75, 10.59], [0.0, 4.61, 11.14], [0.01, 2.88, 12.05], [1.99, 0.02, 12.2], [1.98, 2.99, 12.28], [0.0, 1.42, 13.39], [0.0, 4.28, 13.8], [1.98, 0.14, 14.9], [1.98, 2.87, 14.97], [0.0, 0.01, 15.15], [0.0, 1.74, 16.07], [0.0, 4.56, 16.57], [1.98, 2.88, 17.62], [0.0, 2.69, 17.92], [0.0, 1.18, 18.94], [1.98, 5.35, 19.09], [3.96, 3.9, 19.34], [1.98, 1.04, 21.18], [0.0, 2.5, 21.42], [1.98, 4.04, 21.58], [1.98, 5.55, 22.59], [0.0, 0.03, 22.89], [1.98, 1.7, 23.95], [1.98, 4.6, 24.45], [1.98, 2.86, 25.37], [3.96, 0.02, 25.54], [0.0, 3.0, 25.62], [1.98, 1.42, 26.71], [1.98, 4.28, 27.13], [3.96, 0.13, 28.26], [0.0, 2.87, 28.24], [1.98, 5.7, 28.47], [1.98, 1.8, 29.33], [1.98, 4.59, 29.94], [0.0, 2.9, 30.96], [2.0, 2.59, 31.19], [1.99, 0.97, 31.9], [0.01, 5.23, 32.2], [1.98, 3.72, 32.83], [0.01, 5.44, 51.98], [1.99, 4.1, 52.57], [1.99, 2.98, 50.48], [0.01, 1.67, 50.43], [0.01, 0.13, 48.38], [1.99, 4.27, 48.44], [1.98, 3.01, 46.42], [0.01, 1.7, 46.42], [0.0, 0.15, 44.42], [1.98, 4.29, 44.42], [1.98, 3.01, 42.41], [0.01, 1.7, 42.42], [0.0, 0.15, 40.41], [1.98, 4.29, 40.41], [1.99, 3.01, 38.39], [0.0, 1.7, 38.43], [0.01, 0.16, 36.41], [1.99, 4.31, 36.42], [1.99, 2.88, 34.49], [0.01, 1.64, 34.41]], "relaxed_positions_A": [[0.0, 1.04, 7.91], [1.98, 2.41, 8.6], [0.0, 3.89, 8.29], [0.0, 5.46, 9.18], [1.98, 5.67, 9.56], [0.0, 1.75, 10.59], [0.0, 4.61, 11.14], [0.01, 2.88, 12.05], [1.99, 0.02, 12.2], [1.98, 2.99, 12.28], [0.0, 1.42, 13.39], [0.0, 4.28, 13.8], [1.98, 0.14, 14.9], [1.98, 2.87, 14.97], [0.0, 0.01, 15.15], [0.0, 1.74, 16.07], [0.0, 4.56, 16.57], [1.98, 2.88, 17.62], [0.0, 2.69, 17.92], [0.0, 1.18, 18.94], [1.98, 5.35, 19.09], [3.96, 3.9, 19.34], [1.98, 1.04, 21.18], [0.0, 2.5, 21.42], [1.98, 4.04, 21.58], [1.98, 5.55, 22.59], [0.0, 0.03, 22.89], [1.98, 1.7, 23.95], [1.98, 4.6, 24.45], [1.98, 2.86, 25.37], [3.96, 0.02, 25.54], [0.0, 3.0, 25.62], [1.98, 1.42, 26.71], [1.98, 4.28, 27.13], [3.96, 0.13, 28.24], [0.0, 2.88, 28.28], [1.98, 5.71, 28.48], [1.98, 1.78, 29.33], [1.98, 4.56, 29.92], [0.0, 2.89, 30.95], [1.99, 2.58, 31.22], [1.98, 0.95, 31.9], [0.0, 5.24, 32.31], [1.98, 3.69, 32.85], [0.01, 5.45, 52.04], [1.99, 4.11, 52.63], [1.99, 3.0, 50.54], [0.01, 1.69, 50.49], [0.01, 0.15, 48.44], [1.99, 4.28, 48.5], [1.98, 3.02, 46.48], [0.0, 1.72, 46.48], [0.0, 0.17, 44.48], [1.98, 4.31, 44.48], [1.98, 3.02, 42.47], [0.0, 1.72, 42.47], [0.0, 0.17, 40.47], [1.98, 4.31, 40.47], [1.98, 3.03, 38.45], [0.0, 1.71, 38.48], [0.0, 0.17, 36.48], [1.98, 4.31, 36.44], [1.98, 2.86, 34.54], [0.0, 1.62, 34.44]], "largest_force_eV_per_A": 0.056}, "notes_on_the_results": {"warnings": ["In r²SCAN's narrower gaps the two crystals' bands overlap, so charge that passes between them may make the offsets too small."]}, "run_times": ["structure search with the learned potential PET-MAD and D3 (64 atoms): 154 s on 16 vCPUs (Intel Xeon).", "r²SCAN+rVV10 potentials and edges of a bulk crystal in our DFT code, 2 runs (4 to 22 atoms): 5 to 8 s each on 16 vCPUs (AMD EPYC).", "HSE06 band edges of a bulk crystal in our DFT code (22 atoms): 18 s on 60 vCPUs (AMD EPYC).", "HSE06 band edges of a bulk crystal in our DFT code (4 atoms): 7 s on 16 vCPUs (AMD EPYC).", "r²SCAN+rVV10 relaxation of a slab in our DFT code, 5 runs (20 to 64 atoms): 23 to 292 s each on 16 vCPUs (AMD EPYC, Intel Xeon).", "r²SCAN+rVV10 single point of a slab in our DFT code, 5 runs (20 to 64 atoms): 13 to 96 s each on 16 vCPUs (AMD EPYC, Intel Xeon)."]}